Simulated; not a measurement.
{"series": "Clusters of 2 atoms on TiN(111), with a full layer of F in the places of the next N", "what_changes": "the metal", "about": "These values are gathered from the members' own records, and the series may have further members that aren't given here. A pair of members is compared in the methods that have both. The methods disagree on it if two put it in opposite orders, each by more than any stated margin, and it's otherwise too close to tell if one is within that margin. Signs are counted likewise. A percentage is null where the mean size is within the margin. Agreement between methods doesn't show that they're right.", "quantities": [{"quantity": "heaped less flat, for the whole cluster (positive if flat is lower), in eV", "methods_and_checks": ["Slab DFT in our DFT code, on the lowest flat and heaped clusters that a search with learned potentials and DFT found. Each semilocal method relaxed those, and any hybrid's or VASP's values are single points. A positive binding is a gain. One that breaks or much stretches a bond of the slab counts as reacted, and is used only where no other was found, or where most clusters react. A cluster is heaped if an atom sits on top of others, or stands over 1.2 Å above one and clearly further from the slab, so an upright one counts. Any other is called flat, and can be tilted, puckered or even three-dimensional. Either may be a saddle. This method missed our own marks against measurements. In r²SCAN+rVV10, dimers' binding on metals had a median error of 47% (0.09 eV; always guessing the measured median gives 34%), too strong in 6 of 14, with the right sign in 10 of 11 changes over 0.1 eV. Lone atoms' binding, nearly all on metals, had a median error of 26% (0.53 eV; always guessing the measured median gives 15%), too strong in 21 of 26, with the right sign in 48 of 62 changes over 0.1 eV. Whether the flat cluster of six is the lower gave the observed wetting in 50 of 59 pairs, and wrongly said 'wets' in 9 and 'does not wet' in 0, while guessing that metals alone are wetted gets 50. No nitride, silica or passivated face was among these. The search can miss a form's lowest cluster, and the slab, its mesh or a sheet's cell can be too small. A search of twice the effort from another seed, on 25 random pairs whose surface mostly stays intact, ended over 0.1 eV lower for 8 of 129 structures and as much higher for 1 (by at most 1.2 eV, or 11% of that one's binding against free atoms). It found 6 forms that the first hadn't, and missed 3. With a denser mesh (and a metal one layer thicker) or a wider sheet, the binding per atom of 12 clusters of four against free atoms moved by at most 0.09 eV (2%). Heaped less flat moved by at most 0.11 eV (10% of its mean size), but for one case whose new search missed the lowest heap, by 2.0 eV."], "members": [{"member": "Ag", "r²SCAN+rVV10": 0.01, "RPBE": 0.0, "PBEsol": -0.05}, {"member": "Au", "note": "Its own record lists doubts.", "r²SCAN+rVV10": -0.1, "RPBE": -0.01}, {"member": "Co", "note": "A reacted structure lies 1.6 eV lower in r²SCAN+rVV10. Its own record lists doubts.", "r²SCAN+rVV10": -0.17}, {"member": "Cu", "note": "Its own record lists doubts.", "r²SCAN+rVV10": -0.22, "RPBE": -0.02, "PBEsol": -0.24}, {"member": "Fe", "note": "A reacted structure lies 1.9 eV lower in r²SCAN+rVV10. Its own record lists doubts.", "r²SCAN+rVV10": 0.02}, {"member": "Mg", "note": "In RPBE a structure is from another search.", "r²SCAN+rVV10": -0.07, "RPBE": -0.16, "PBEsol": -0.02}, {"member": "Mn", "note": "Its own record lists doubts.", "r²SCAN+rVV10": 0.4, "RPBE": 0.1, "PBEsol": -0.02}, {"member": "Mo", "note": "A reacted structure lies 1.6 eV lower in r²SCAN+rVV10. Its own record lists doubts.", "r²SCAN+rVV10": 0.06, "PBEsol": 0.01}, {"member": "Ni", "note": "A reacted structure lies 2.1 eV lower in r²SCAN+rVV10. Its own record lists doubts.", "r²SCAN+rVV10": -0.08, "RPBE": -0.1}, {"member": "Sb", "note": "Its own record lists doubts.", "r²SCAN+rVV10": 0.06, "PBEsol": -0.01}, {"member": "W", "note": "Its flat form's atoms differ in height by 0.9 Å, so that form isn't a level layer. A reacted structure lies 4.0 eV lower in r²SCAN+rVV10. Its own record lists doubts.", "r²SCAN+rVV10": 0.02, "PBEsol": -0.01}], "agreement": {"margin": 0.05, "PBEsol against r²SCAN+rVV10": {"on_each_member's_sign": {"agree": 1, "disagree": 0, "too_close_to_tell": 6}, "on_each_pair's_order": {"agree": 6, "disagree": 0, "too_close_to_tell": 15}, "mean_difference": -0.0857, "mean_absolute_difference_as_percent_of_the_mean_size": 83.3, "mean_absolute_difference_in_changes_between_members_as_percent_of_their_mean_size": 71.0}, "RPBE against r²SCAN+rVV10": {"on_each_member's_sign": {"agree": 3, "disagree": 0, "too_close_to_tell": 3}, "on_each_pair's_order": {"agree": 7, "disagree": 2, "too_close_to_tell": 6}, "mean_difference": -0.0217, "mean_absolute_difference_as_percent_of_the_mean_size": 80.7, "mean_absolute_difference_in_changes_between_members_as_percent_of_their_mean_size": 88.7}}}, {"quantity": "binding per atom, against lone adatoms, in eV", "methods_and_checks": ["Slab DFT in our DFT code, on the lowest flat and heaped clusters that a search with learned potentials and DFT found. Each semilocal method relaxed those, and any hybrid's or VASP's values are single points. A positive binding is a gain. One that breaks or much stretches a bond of the slab counts as reacted, and is used only where no other was found, or where most clusters react. A cluster is heaped if an atom sits on top of others, or stands over 1.2 Å above one and clearly further from the slab, so an upright one counts. Any other is called flat, and can be tilted, puckered or even three-dimensional. Either may be a saddle. This method missed our own marks against measurements. In r²SCAN+rVV10, dimers' binding on metals had a median error of 47% (0.09 eV; always guessing the measured median gives 34%), too strong in 6 of 14, with the right sign in 10 of 11 changes over 0.1 eV. Lone atoms' binding, nearly all on metals, had a median error of 26% (0.53 eV; always guessing the measured median gives 15%), too strong in 21 of 26, with the right sign in 48 of 62 changes over 0.1 eV. Whether the flat cluster of six is the lower gave the observed wetting in 50 of 59 pairs, and wrongly said 'wets' in 9 and 'does not wet' in 0, while guessing that metals alone are wetted gets 50. No nitride, silica or passivated face was among these. The search can miss a form's lowest cluster, and the slab, its mesh or a sheet's cell can be too small. A search of twice the effort from another seed, on 25 random pairs whose surface mostly stays intact, ended over 0.1 eV lower for 8 of 129 structures and as much higher for 1 (by at most 1.2 eV, or 11% of that one's binding against free atoms). It found 6 forms that the first hadn't, and missed 3. With a denser mesh (and a metal one layer thicker) or a wider sheet, the binding per atom of 12 clusters of four against free atoms moved by at most 0.09 eV (2%). Heaped less flat moved by at most 0.11 eV (10% of its mean size), but for one case whose new search missed the lowest heap, by 2.0 eV."], "members": [{"member": "Ag", "r²SCAN+rVV10": 0.86, "RPBE": 0.78, "PBEsol": 0.99}, {"member": "Al", "note": "A reacted structure lies 2.2 eV lower in r²SCAN+rVV10. Its own record lists doubts.", "r²SCAN+rVV10": 0.09, "RPBE": -0.06, "PBEsol": -0.04}, {"member": "Au", "note": "Its own record lists doubts.", "r²SCAN+rVV10": 0.97, "RPBE": 0.99, "PBEsol": 1.1}, {"member": "Co", "note": "A reacted structure lies 1.6 eV lower in r²SCAN+rVV10. Its own record lists doubts.", "r²SCAN+rVV10": 0.44, "RPBE": 0.51}, {"member": "Cu", "note": "Its own record lists doubts.", "r²SCAN+rVV10": 1.18, "RPBE": 1.03, "PBEsol": 1.21}, {"member": "Fe", "note": "A reacted structure lies 1.9 eV lower in r²SCAN+rVV10. Its own record lists doubts.", "r²SCAN+rVV10": 0.54, "RPBE": 0.86}, {"member": "In", "r²SCAN+rVV10": 0.16, "RPBE": 0.05, "PBEsol": 0.07}, {"member": "Ir", "note": "The surface reacts, and a lower structure may well have been missed.", "r²SCAN+rVV10": 0.12, "RPBE": 0.14, "PBEsol": 0.21}, {"member": "Mg", "note": "In RPBE a structure is from another search.", "r²SCAN+rVV10": 0.24, "RPBE": 0.2, "PBEsol": 0.31}, {"member": "Mn", "note": "Its own record lists doubts.", "r²SCAN+rVV10": 0.65, "PBEsol": 0.63}, {"member": "Mo", "note": "A reacted structure lies 1.6 eV lower in r²SCAN+rVV10. Its own record lists doubts.", "r²SCAN+rVV10": 1.29, "RPBE": 1.81, "PBEsol": 2.33}, {"member": "Nb", "note": "In RPBE its lone adatom is another, from a wider search. The surface reacts, and a lower structure may well have been missed.", "r²SCAN+rVV10": 1.26, "RPBE": 0.7, "PBEsol": 1.45}, {"member": "Ni", "note": "A reacted structure lies 2.1 eV lower in r²SCAN+rVV10. Its own record lists doubts.", "r²SCAN+rVV10": 0.19, "RPBE": 0.49}, {"member": "Pd", "note": "A reacted structure lies 1.9 eV lower in r²SCAN+rVV10. Its own record lists doubts.", "r²SCAN+rVV10": -0.07, "PBEsol": -0.17}, {"member": "Pt", "note": "The surface reacts, and a lower structure may well have been missed.", "r²SCAN+rVV10": 0.49, "RPBE": 1.39, "PBEsol": 0.55}, {"member": "Rh", "note": "The surface reacts, and a lower structure may well have been missed.", "r²SCAN+rVV10": 0.75, "RPBE": -0.08, "PBEsol": 1.03}, {"member": "Ru", "note": "The surface reacts, and a lower structure may well have been missed.", "r²SCAN+rVV10": 1.04, "RPBE": 1.15, "PBEsol": 1.11}, {"member": "Sb", "note": "Its own record lists doubts.", "r²SCAN+rVV10": 1.4, "RPBE": 1.42, "PBEsol": 1.75}, {"member": "Sn", "note": "Its own record lists doubts.", "r²SCAN+rVV10": 1.05, "RPBE": 1.11, "PBEsol": 1.17}, {"member": "Ta", "note": "The surface reacts, and a lower structure may well have been missed.", "r²SCAN+rVV10": 1.16, "RPBE": 0.72, "PBEsol": 1.19}, {"member": "Ti", "note": "The surface reacts, and a lower structure may well have been missed.", "r²SCAN+rVV10": 0.81, "RPBE": 0.41, "PBEsol": 0.72}, {"member": "W", "note": "Its flat form's atoms differ in height by 0.9 Å, so that form isn't a level layer. A reacted structure lies 4.0 eV lower in r²SCAN+rVV10. Its own record lists doubts.", "r²SCAN+rVV10": 1.92, "RPBE": 2.21, "PBEsol": 2.74}, {"member": "Zn", "r²SCAN+rVV10": 0.05, "RPBE": -0.01, "PBEsol": 0.07}], "agreement": {"margin": 0.04, "RPBE against r²SCAN+rVV10": {"on_each_member's_sign": {"agree": 18, "disagree": 2, "too_close_to_tell": 1}, "on_each_pair's_order": {"agree": 162, "disagree": 36, "too_close_to_tell": 12}, "mean_difference": -0.00905, "mean_absolute_difference_as_percent_of_the_mean_size": 34.0, "mean_absolute_difference_in_changes_between_members_as_percent_of_their_mean_size": 68.6}, "PBEsol against r²SCAN+rVV10": {"on_each_member's_sign": {"agree": 19, "disagree": 0, "too_close_to_tell": 1}, "on_each_pair's_order": {"agree": 177, "disagree": 2, "too_close_to_tell": 11}, "mean_difference": 0.15, "mean_absolute_difference_as_percent_of_the_mean_size": 24.8, "mean_absolute_difference_in_changes_between_members_as_percent_of_their_mean_size": 45.0}}}, {"quantity": "energy per atom over the bulk metal, in eV", "methods_and_checks": ["Slab DFT in our DFT code, on the lowest flat and heaped clusters that a search with learned potentials and DFT found. Each semilocal method relaxed those, and any hybrid's or VASP's values are single points. A positive binding is a gain. One that breaks or much stretches a bond of the slab counts as reacted, and is used only where no other was found, or where most clusters react. A cluster is heaped if an atom sits on top of others, or stands over 1.2 Å above one and clearly further from the slab, so an upright one counts. Any other is called flat, and can be tilted, puckered or even three-dimensional. Either may be a saddle. This method missed our own marks against measurements. In r²SCAN+rVV10, dimers' binding on metals had a median error of 47% (0.09 eV; always guessing the measured median gives 34%), too strong in 6 of 14, with the right sign in 10 of 11 changes over 0.1 eV. Lone atoms' binding, nearly all on metals, had a median error of 26% (0.53 eV; always guessing the measured median gives 15%), too strong in 21 of 26, with the right sign in 48 of 62 changes over 0.1 eV. Whether the flat cluster of six is the lower gave the observed wetting in 50 of 59 pairs, and wrongly said 'wets' in 9 and 'does not wet' in 0, while guessing that metals alone are wetted gets 50. No nitride, silica or passivated face was among these. The search can miss a form's lowest cluster, and the slab, its mesh or a sheet's cell can be too small. A search of twice the effort from another seed, on 25 random pairs whose surface mostly stays intact, ended over 0.1 eV lower for 8 of 129 structures and as much higher for 1 (by at most 1.2 eV, or 11% of that one's binding against free atoms). It found 6 forms that the first hadn't, and missed 3. With a denser mesh (and a metal one layer thicker) or a wider sheet, the binding per atom of 12 clusters of four against free atoms moved by at most 0.09 eV (2%). Heaped less flat moved by at most 0.11 eV (10% of its mean size), but for one case whose new search missed the lowest heap, by 2.0 eV."], "members": [{"member": "Ag", "r²SCAN+rVV10": 2.1, "RPBE": 1.22, "PBEsol": 2.06}, {"member": "Al", "note": "A reacted structure lies 2.2 eV lower in r²SCAN+rVV10. Its own record lists doubts.", "r²SCAN+rVV10": 2.57, "RPBE": 2.21, "PBEsol": 2.6}, {"member": "Au", "note": "Its own record lists doubts.", "r²SCAN+rVV10": 2.33, "RPBE": 1.4, "PBEsol": 2.3}, {"member": "Co", "note": "A reacted structure lies 1.6 eV lower in r²SCAN+rVV10. Its own record lists doubts.", "r²SCAN+rVV10": 3.51, "RPBE": 3.08}, {"member": "Cu", "note": "Its own record lists doubts.", "r²SCAN+rVV10": 2.74, "RPBE": 2.0, "PBEsol": 2.7}, {"member": "Fe", "note": "A reacted structure lies 1.9 eV lower in r²SCAN+rVV10. Its own record lists doubts.", "r²SCAN+rVV10": 3.7, "RPBE": 3.09}, {"member": "Ir", "note": "The surface reacts, and a lower structure may well have been missed.", "r²SCAN+rVV10": 2.64, "RPBE": 2.32, "PBEsol": 2.75}, {"member": "Mg", "note": "In RPBE a structure is from another search.", "r²SCAN+rVV10": 1.37, "RPBE": 1.11, "PBEsol": 1.39}, {"member": "Mo", "note": "A reacted structure lies 1.6 eV lower in r²SCAN+rVV10. Its own record lists doubts.", "r²SCAN+rVV10": 4.5, "RPBE": 3.83, "PBEsol": 4.73}, {"member": "Nb", "note": "In RPBE its lone adatom is another, from a wider search. The surface reacts, and a lower structure may well have been missed.", "r²SCAN+rVV10": 2.9, "RPBE": 2.56, "PBEsol": 3.0}, {"member": "Ni", "note": "A reacted structure lies 2.1 eV lower in r²SCAN+rVV10. Its own record lists doubts.", "r²SCAN+rVV10": 3.44, "RPBE": 2.83}, {"member": "Pd", "note": "A reacted structure lies 1.9 eV lower in r²SCAN+rVV10. Its own record lists doubts.", "r²SCAN+rVV10": 3.41, "RPBE": 2.55, "PBEsol": 3.62}, {"member": "Pt", "note": "The surface reacts, and a lower structure may well have been missed.", "r²SCAN+rVV10": 1.61, "RPBE": 0.87, "PBEsol": 1.91}, {"member": "Rh", "note": "The surface reacts, and a lower structure may well have been missed.", "r²SCAN+rVV10": 2.38, "RPBE": 2.28, "PBEsol": 2.54}, {"member": "Ru", "note": "The surface reacts, and a lower structure may well have been missed.", "r²SCAN+rVV10": 3.03, "RPBE": 2.9, "PBEsol": 3.23}, {"member": "Ta", "note": "The surface reacts, and a lower structure may well have been missed.", "r²SCAN+rVV10": 3.07, "RPBE": 2.36, "PBEsol": 3.06}, {"member": "Ti", "note": "The surface reacts, and a lower structure may well have been missed.", "r²SCAN+rVV10": 1.55, "RPBE": 1.33, "PBEsol": 1.72}, {"member": "W", "note": "Its flat form's atoms differ in height by 0.9 Å, so that form isn't a level layer. A reacted structure lies 4.0 eV lower in r²SCAN+rVV10. Its own record lists doubts.", "r²SCAN+rVV10": 6.2, "RPBE": 5.42, "PBEsol": 6.33}, {"member": "Zn", "r²SCAN+rVV10": 1.52, "RPBE": 0.72, "PBEsol": 1.5}], "agreement": {"margin": 0.04, "RPBE against r²SCAN+rVV10": {"on_each_member's_sign": {"agree": 19, "disagree": 0}, "on_each_pair's_order": {"agree": 153, "disagree": 11, "too_close_to_tell": 7}, "mean_difference": -0.552, "mean_absolute_difference_as_percent_of_the_mean_size": 19.2, "mean_absolute_difference_in_changes_between_members_as_percent_of_their_mean_size": 24.9}, "PBEsol against r²SCAN+rVV10": {"on_each_member's_sign": {"agree": 16, "disagree": 0}, "on_each_pair's_order": {"agree": 117, "disagree": 1, "too_close_to_tell": 2}, "mean_difference": 0.095, "mean_absolute_difference_as_percent_of_the_mean_size": 4.1, "mean_absolute_difference_in_changes_between_members_as_percent_of_their_mean_size": 10.0}}}]}